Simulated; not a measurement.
{"series": "Adsorption of oxidants on Si₀.₅Ge₀.₅(100), with OH on each dimer's Si and H on its Ge, on alternate sides of the row", "what_changes": "the oxidant", "about": "These values are gathered from the members' own records, and the series may have further members that aren't given here. A pair of members is compared in the methods that have both. The methods disagree on it if two put it in opposite orders, each by more than any stated margin, and it's otherwise too close to tell if one is within that margin. Signs are counted likewise. A percentage is null where the mean size is within the margin. Agreement between methods doesn't show that they're right.", "quantities": [{"quantity": "adsorption energy, in eV", "methods_and_checks": ["Plane-wave PAW DFT, with one adsorbate in a periodic slab's cell. A learned potential proposed the poses, r²SCAN+rVV10 relaxed the best, and the other functionals took its lowest structure, which they relaxed again on metals and left as it was elsewhere, so another form may be lower in them. Each value is for the lowest structure found in which the adsorbate stays whole, counted from the clean slab and the free adsorbate, and is negative for binding. A member that reacted in every start, or in effect in its lowest structure, is missing. Reactions weren't searched for and no barrier was calculated, so a member with no remark on a lower product may be only metastable too. Members can also differ in their cell, as each one's coverage shows, and unlike surfaces in their slab's thickness and in how fully they're ended."], "members": [{"member": "H2O", "note": "0.8 per nm²; hydrogen-bonded; its class is unchecked against measurements", "r²SCAN+rVV10": -0.68, "rev-vdW-DF2": -0.64, "RPBE-D3": -0.55, "HSE06-D3": -0.65, "ωB97M-V": -0.63}, {"member": "H2O2", "note": "0.8 per nm²; hydrogen-bonded; the search also met a lower product of a reaction, at -5.76 eV in r²SCAN+rVV10; its class is unchecked against measurements", "r²SCAN+rVV10": -0.7, "rev-vdW-DF2": -0.66, "RPBE-D3": -0.56, "HSE06-D3": -0.66, "ωB97M-V": -0.64}, {"member": "O2", "note": "0.8 per nm²; O bonded to the surface's Si at 1.69 Å, with 1 Ge–Si bond of the slab opened, reaching below the outermost atoms; on a denser k-mesh than usual; this state may have a partly filled band, so its energy may depend more than usual on the coverage; the search also met a lower product of a reaction, at -2.44 eV in r²SCAN+rVV10; its class is unchecked against measurements; its own record has a doubt", "r²SCAN+rVV10": -0.54, "rev-vdW-DF2": -0.8, "RPBE-D3": -0.36}, {"member": "O3", "note": "0.8 per nm²; O bonded to the surface's Si at 1.70 Å, with 1 Si–Si and 1 Si–O bonds of the slab opened; the search also met a lower product of a reaction, at -12.70 eV in r²SCAN+rVV10; its class is unchecked against measurements; its own record has a doubt", "r²SCAN+rVV10": -1.19, "rev-vdW-DF2": -1.08, "RPBE-D3": -0.67, "HSE06-D3": -1.0}, {"member": "N2O", "note": "0.8 per nm²; hydrogen-bonded; the search also met a lower product of a reaction, at -4.53 eV in r²SCAN+rVV10; its class is unchecked against measurements", "r²SCAN+rVV10": -0.29, "rev-vdW-DF2": -0.24, "RPBE-D3": -0.22, "HSE06-D3": -0.29, "ωB97M-V": -0.32}, {"member": "CO2", "note": "0.8 per nm²; hydrogen-bonded; the search also met a lower product of a reaction, at -0.70 eV in r²SCAN+rVV10; its class is unchecked against measurements", "r²SCAN+rVV10": -0.35, "rev-vdW-DF2": -0.29, "RPBE-D3": -0.27, "HSE06-D3": -0.34, "ωB97M-V": -0.35}], "agreement": {"margin": 0.05, "all methods": {"on_each_member's_sign": {"agree": 6, "disagree": 0}, "on_each_pair's_order": {"agree": 11, "disagree": 2, "too_close_to_tell": 2}}, "rev-vdW-DF2 against r²SCAN+rVV10": {"on_each_member's_sign": {"agree": 6, "disagree": 0}, "on_each_pair's_order": {"agree": 11, "disagree": 2, "too_close_to_tell": 2}, "mean_difference": 0.00667, "mean_absolute_difference_as_percent_of_the_mean_size": 14.9, "mean_absolute_difference_in_changes_between_members_as_percent_of_their_mean_size": 33.7}, "RPBE-D3 against r²SCAN+rVV10": {"on_each_member's_sign": {"agree": 6, "disagree": 0}, "on_each_pair's_order": {"agree": 13, "disagree": 0, "too_close_to_tell": 2}, "mean_difference": 0.187, "mean_absolute_difference_as_percent_of_the_mean_size": 29.9, "mean_absolute_difference_in_changes_between_members_as_percent_of_their_mean_size": 45.0}, "HSE06-D3 against r²SCAN+rVV10": {"on_each_member's_sign": {"agree": 5, "disagree": 0}, "on_each_pair's_order": {"agree": 8, "disagree": 0, "too_close_to_tell": 2}, "mean_difference": 0.054, "mean_absolute_difference_as_percent_of_the_mean_size": 8.4, "mean_absolute_difference_in_changes_between_members_as_percent_of_their_mean_size": 19.1}, "ωB97M-V against r²SCAN+rVV10": {"on_each_member's_sign": {"agree": 4, "disagree": 0}, "on_each_pair's_order": {"agree": 4, "disagree": 0, "too_close_to_tell": 2}, "mean_difference": 0.02, "mean_absolute_difference_as_percent_of_the_mean_size": 6.9, "mean_absolute_difference_in_changes_between_members_as_percent_of_their_mean_size": 20.5}}}]}